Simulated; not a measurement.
{"subject": "a clean grain boundary", "material": "ZrN (rock salt)", "boundary": "Σ83 (735)[11-2] symmetric tilt boundary", "method": "Plane-wave PAW DFT in our DFT code, at 0 K, without vibrations or spin–orbit coupling. The cell is a periodic bicrystal of 96 atoms, with two equivalent boundaries about 13 Å apart. r²SCAN relaxed its atoms (to 0.01 eV/Å, from a shaken start in place of the program's test for saddles) and its third vector, with the other two held at r²SCAN's bulk lattice. The boundary's energy is the bicrystal's excess over the perfect crystal, on the same k-points in the plane. The work of separation is the energy to part one boundary into two faces in the same repeat, so it has no plastic work and no larger reconstruction. The faces are as the cut leaves them, and may keep part of the boundary. r²SCAN relaxed the faces on a coarser mesh, and their energy is on the bicrystal's. The values in PBEsol and RPBE are single points on r²SCAN's structures, scaled evenly to each method's own bulk volume. The bicrystal's mesh has 70 k-points, a Gaussian smearing of 0.15 eV is extrapolated to none, and the smooth cutoff's middle is 510 eV in r²SCAN, 480 eV in PBEsol and 480 eV in RPBE. The search for lower electronic states was on for these energies.", "search": "Potentials only proposed the structures. 376 trials, many with annealing, varied the grains' slide and the boundary's number of atoms, in repeats of up to 2 coincidence cells, at the crystal's own composition. Most ran on the learned potential NEP89, and the learned potential PET-MAD ranked the best. The first two searches, which were independent, ended on the same energy. r²SCAN relaxed 4 candidates, and this is the lowest that ended soundly, or the simplest within 0.003 J/m² plus 0.7% of it. The cut is the weakest that the potential found among 71 flat and wavy ones, with the two weakest compared in r²SCAN.", "lab_check": "Our energies of conducting compounds' boundaries have no lab check, as we found no usable measurement.", "our_tests": "These are of samples from all our crystals. Of 62 boundaries searched again, about three times as long and from other seeds, 4 fell by 3 to 5% in energy and no other by over 1%. In 30, grains 1.7 times as thick changed the energy by 1.3% on average (at most 6.5%), and the excess volume by 0.03 Å (10% of its mean). Relaxing 13 again, with no symmetry and the program's own tolerances and test for saddles, left 12 within 0.5%, while one grain of the other transformed. On six, VASP's r²SCAN was within 3% of our DFT code's in the work of separation, and in the energy within 4%, or 0.003 J/m² for a twin of 0.02.", "doubts": ["Its work of separation is an upper bound, as a larger repeat or a further search may find a weaker cut."], "geometry": {"relation": "The upper grain is the lower one turned by 180° about the boundary's normal.", "disorientation_deg": 42.7, "lower_grain's_directions": {"x": "[11-2]", "y": "[-11 19 4]"}, "r²SCAN_lattice_constants_A": [4.586, 4.586, 4.586], "in_series": ["symmetric tilt about [11-2], at 143.8° (the tilt angle, which is 0° on (1-10))"]}, "boundary_energy_J_m2": {"r²SCAN": 2.324, "PBEsol": 2.554, "RPBE": 2.089}, "work_of_separation_J_m2": {"r²SCAN": 2.84, "PBEsol": 3.05, "RPBE": 2.18}, "agreement": "The methods agree on the sign of the boundary's energy, and span 20% of r²SCAN's value. The methods agree on the sign of the work of separation, and span 31% of r²SCAN's value.", "r²SCAN_plain_faces": {"about": "r²SCAN relaxed the perfect crystal's slab, 14 Å thick or more and in its smallest repeat, at the flat cut on this plane that the potential found weakest. Where the grains' planes differ, it's the mean of their two slabs. The work to those faces is the work of that cleaving less the boundary's energy.", "work_of_cleaving_the_perfect_crystal_J_m2": 5.2, "work_of_separation_to_those_faces_J_m2": 2.87}, "r²SCAN_form": {"about": "A bond joins unlike atoms within 2.87 Å, so any between like atoms go uncounted. An atom is disturbed if its nearest shells, of twelve or more atoms, lie, as a root mean square, over a tenth of the shortest bond from their places in either grain. A hole's radius is the distance from its middle to the nearest nucleus. Counts are for one boundary.", "excess_volume_A3_per_A2": 0.58, "repeat_in_coincidence_cells": 1, "repeat's_area_A2": 47.9, "the_boundary's_plane_is": "no mirror or glide plane", "disturbed_atoms_per_nm2": 50.1, "net_bonds_missing_per_nm2": 14.6, "bonds_cut_in_separation_per_nm2": 20.9, "shortest_distances_A": {"bicrystal": {"N–N": 2.6, "N–Zr": 2.12, "Zr–Zr": 2.88}, "bulk": {"N–N": 3.24, "N–Zr": 2.29, "Zr–Zr": 3.24}}, "roomiest_hole's_radius_A": {"bicrystal": 2.2, "bulk": 1.99}}, "r²SCAN_sites": {"about": "The 12 most disturbed of the boundary's unlike sites, and then the bulk's.", "columns": ["element", "height_over_the_boundary_A", "in_each_repeat", "bonds", "shortest_bond_A", "mean_bond_A", "voronoi_volume_A3", "bader_charge_e"], "rows": [["Zr", 0.3, 1, 5, 2.18, 2.21, 12.8, 1.76], ["Zr", -1.13, 1, 4, 2.12, 2.21, 14.9, 1.62], ["N", 0.35, 1, 5, 2.22, 2.25, 13.7, -1.87], ["Zr", 0.31, 1, 6, 2.32, 2.45, 15.3, 1.65], ["N", -1.0, 1, 5, 2.12, 2.24, 12.6, -1.79], ["N", -1.27, 1, 5, 2.21, 2.26, 13.8, -1.88], ["N", 0.81, 1, 5, 2.18, 2.36, 15.0, -1.84], ["Zr", 1.03, 1, 4, 2.21, 2.27, 16.6, 1.74], ["Zr", -1.3, 1, 6, 2.22, 2.4, 13.7, 1.87], ["N", 1.59, 1, 5, 2.13, 2.23, 12.4, -1.79], ["N", -1.76, 1, 5, 2.12, 2.31, 14.2, -1.83], ["Zr", 1.73, 1, 5, 2.22, 2.28, 13.7, 1.51], ["Zr", "bulk", null, 6, 2.29, 2.29, 12.1, 1.98], ["N", "bulk", null, 6, 2.29, 2.29, 12.1, -1.98]]}, "r²SCAN_other_forms": [{"repeat_in_coincidence_cells": 2, "boundary_energy_J_m2": 2.453, "excess_volume_A3_per_A2": 0.74}, {"repeat_in_coincidence_cells": 1, "boundary_energy_J_m2": 2.481, "excess_volume_A3_per_A2": 0.56}], "r²SCAN_structure": {"about": "The relaxed bicrystal, in Cartesian Å. One boundary lies at z = 12.66, and the other at about 0.", "cell": [[5.617, 0.0, 0.0], [-0.936, 8.528, 0.0], [0.0, 0.0, 25.318]], "atoms": ["Zr 4.13 7.30 0.30", "Zr 1.34 5.91 0.31", "N 3.11 2.22 0.35", "N 0.27 0.73 0.81", "Zr 3.99 4.14 1.03", "N 2.26 7.61 1.59", "Zr 1.24 2.57 1.73", "N -0.50 6.06 1.83", "Zr 4.04 1.09 2.03", "N 2.26 4.56 2.34", "Zr 0.39 8.06 2.58", "N 4.97 3.05 2.80", "Zr 3.18 6.46 3.13", "N 2.24 1.46 3.39", "Zr 0.39 4.97 3.55", "N 4.11 8.46 3.87", "Zr 3.19 3.40 4.12", "N 1.31 6.90 4.37", "Zr 0.35 1.90 4.63", "N 4.14 5.36 4.88", "Zr 3.17 0.33 5.12", "N 1.31 3.83 5.38", "Zr -0.56 7.32 5.65", "N 4.10 2.29 5.89", "Zr 2.23 5.77 6.14", "N 1.31 0.74 6.38", "Zr 5.06 4.24 6.64", "N 3.17 7.74 6.88", "Zr 2.26 2.69 7.15", "N 0.36 6.18 7.40", "Zr 5.06 1.16 7.61", "N 3.19 4.64 7.91", "Zr 1.29 8.11 8.19", "N 0.39 3.10 8.38", "Zr 4.10 6.60 8.63", "N 3.20 1.56 8.91", "Zr 1.28 5.07 9.20", "N 0.38 0.02 9.38", "Zr 4.20 3.49 9.72", "N 2.22 6.99 9.93", "Zr 1.33 2.06 10.17", "N -0.58 5.49 10.37", "Zr 4.05 0.42 10.59", "N 2.35 3.90 10.90", "Zr 0.44 7.27 11.36", "N 5.04 2.30 11.39", "Zr 3.17 5.74 11.53", "N 2.27 0.85 11.66", "Zr 0.55 1.22 12.96", "Zr 3.35 2.62 12.97", "N 1.57 6.31 13.01", "N 4.42 7.80 13.47", "Zr 0.69 4.39 13.69", "N 2.42 0.92 14.25", "Zr 3.44 5.96 14.38", "N 5.18 2.46 14.49", "Zr 0.64 7.44 14.69", "N 2.42 3.96 15.00", "Zr 4.29 0.47 15.24", "N -0.29 5.48 15.46", "Zr 1.50 2.07 15.79", "N 2.44 7.07 16.05", "Zr 4.29 3.56 16.21", "N 0.57 0.07 16.53", "Zr 1.49 5.13 16.78", "N 3.37 1.62 17.02", "Zr 4.33 6.63 17.29", "N 0.55 3.17 17.54", "Zr 1.51 8.19 17.78", "N 3.37 4.70 18.04", "Zr 5.24 1.21 18.31", "N 0.58 6.24 18.55", "Zr 2.45 2.76 18.80", "N 3.37 7.79 19.04", "Zr -0.38 4.29 19.30", "N 1.51 0.79 19.54", "Zr 2.42 5.84 19.80", "N 4.32 2.35 20.06", "Zr -0.38 7.37 20.27", "N 1.50 3.88 20.57", "Zr 3.39 0.42 20.84", "N 4.29 5.43 21.03", "Zr 0.58 1.93 21.29", "N 1.49 6.97 21.57", "Zr 3.40 3.45 21.86", "N 4.30 8.51 22.04", "Zr 0.48 5.04 22.38", "N 2.46 1.54 22.59", "Zr 3.35 6.47 22.83", "N 5.26 3.04 23.03", "Zr 0.63 8.11 23.25", "N 2.33 4.63 23.56", "Zr 4.24 1.26 24.02", "N -0.36 6.23 24.05", "Zr 1.51 2.78 24.18", "N 2.41 7.68 24.32"]}, "notes_on_the_results": {"doubts": ["In r²SCAN, PBEsol and RPBE the cleaved cell is spin-polarised."]}, "run_times": ["search for the boundary's low forms, on the learned potential NEP89 (in LAMMPS) and the learned potential PET-MAD, 2 runs: 352 to 438 s each on 16 vCPUs (AMD EPYC).", "r²SCAN relaxation of the bulk, in our DFT code (2 atoms): 17 s on 16 vCPUs (AMD EPYC).", "r²SCAN relaxation of one form of the boundary, with single points of it and of the perfect crystal, in our DFT code, 3 runs (96 atoms): 862 to 1,640 s each on 16 vCPUs (Intel Xeon).", "r²SCAN relaxation of one form of the boundary, with single points of it and of the perfect crystal, in our DFT code (192 atoms): 544 s on 32 vCPUs (Intel Xeon).", "r²SCAN single points of the bicrystal and the perfect crystal, in our DFT code (96 atoms): 38 s on one H100.", "search for the weakest cut, on the learned potential PET-MAD (96 atoms): 71 s on 16 vCPUs (AMD EPYC).", "r²SCAN relaxation and single point of the cleaved cell, in our DFT code, 2 runs (96 atoms): 239 to 256 s each on one H100.", "PBEsol relaxation of the bulk, in our DFT code (2 atoms): 16 s on 16 vCPUs (AMD EPYC).", "PBEsol single points of the bicrystal and the perfect crystal, in our DFT code (96 atoms): 1,716 s on 16 vCPUs (Intel Xeon).", "PBEsol single point of the cleaved cell, in our DFT code (96 atoms): 62 s on one H100.", "RPBE relaxation of the bulk, in our DFT code (2 atoms): 15 s on 16 vCPUs (AMD EPYC).", "RPBE single points of the bicrystal and the perfect crystal, in our DFT code (96 atoms): 1,000 s on 16 vCPUs (AMD EPYC).", "RPBE single point of the cleaved cell, in our DFT code (96 atoms): 89 s on one H100.", "r²SCAN single points of the bicrystal and the perfect crystal, in our DFT code (192 atoms): 15,267 s on 32 vCPUs (Intel Xeon).", "r²SCAN single points of the bicrystal and the perfect crystal, in our DFT code (96 atoms): 702 s on 16 vCPUs (AMD EPYC).", "search for the perfect crystal's weakest flat cut, on the learned potential PET-MAD (56 atoms): 36 s on 8 vCPUs (AMD EPYC).", "r²SCAN relaxation and single point of the cleaved cell, in our DFT code (56 atoms): 4,559 s on 16 vCPUs (Intel Xeon)."]}